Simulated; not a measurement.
{"property": "how strain changes a point defect's energies", "host": "monoclinic HfO2", "formula": "HfO2", "defect": "Ba on a site of Hf paired with Ba on a site of Hf", "symbol": "Ba_Hf–Ba_Hf", "method": "Plane-wave PAW DFT, in a supercell of 144 sites with one k-point away from Γ, Gaussian smearing of 0.01 eV and no symmetry, at 0 K and without vibrations, dispersion or spin–orbit coupling. Each charge starts from its own lowest site, structure and spin, which a search of many sites, rebonded shapes and random moves had found in r²SCAN and HSE06, without strain and with an older build. HSE06 relaxed the atoms to 0.005 eV/Å without strain, and to 0.01 at each strain of the series. DD-r²SCAN and r²SCAN each moved the atoms again, without strain. Each method has its own lattice and elastic constants, and its cutoff's middle is 510 eV in HSE06, 570 eV in DD-r²SCAN and 570 eV in r²SCAN. DD-r²SCAN is a dielectric-dependent global hybrid on r²SCAN, whose 22.0% of exact exchange is the inverse of r²SCAN's optical permittivity. Each relaxed cell was searched for lower electronic states. A strained one starts from the unstrained structure and magnetic order, so another form may come lower under strain. Dipoles come from the stress less the perfect supercell's, averaged over the defect's own symmetry. Charged formation energies have Kumagai and Oba's correction, with r²SCAN's static permittivity and its slope in the strain. Their dipoles take the band edge's own slope, in place of the program's estimated offset.", "known_error": "Against measurements, and as a share of their mean size, HSE06 missed the volumes of 12 dopants in Si, Ge, GaAs and diamond by 20% on average, the pressure shifts of 16 levels in Si, Ge, GaAs and InP by 19%, and the traceless dipoles of 6 defects in Si and diamond by 26%, with every clear sign right. Most of those levels' shifts are largely the band's own. No other host was checked, and so no oxide or nitride.", "definitions": "Strain and stress are positive in tension. The conventional cell's a lies along x and its b in the plane of x and y, and tensors are listed as xx, yy, zz, yz, xz and xy. The elastic dipole is minus the formation energy's slope in the strain, with the atoms' chemical potentials fixed. The relaxation volume is that energy's slope in the pressure, where 1 Å³ is 6.24 meV/GPa. It's the crystal's change of volume at a fixed number of sites. An atom's listed neighbours are only its nearest, and may leave out bonds that are over about a tenth longer. A charged defect's values depend on where its electrons go, and have the Fermi level tied to the valence band's top unless they name the conduction band. Where a strain splits either edge, dipoles and slopes take its mean, while the series takes the highest valence state and the lowest conduction one. Under biaxial strain the crystal is a film on the named plane with a free face, and under uniaxial stress a bar along the named direction with free sides, both by linear elasticity. The values hold only for the printed form and its copies under the host's symmetry. Any form on an unlike site or along an unlike bond wasn't strained, though it can lie close in energy and have slopes of the other sign.", "notes": ["By the search it can also take the charge -2, 0 and +1, at which it wasn't strained."], "host_crystal": {"space_group": "P2_1/c", "a_b_c_Å": {"HSE06": [5.127, 5.174, 5.302], "DD-r²SCAN": [5.102, 5.164, 5.274], "r²SCAN": [5.113, 5.182, 5.295]}, "β_in_HSE06_degrees": 99.6, "volume_per_atom_Å3": {"HSE06": 11.56, "DD-r²SCAN": 11.42, "r²SCAN": 11.53}, "bulk_modulus_GPa": {"HSE06": 209, "DD-r²SCAN": 202, "r²SCAN": 195}, "elastic_constants_in_HSE06_GPa": {"C11": 358, "C12": 180, "C13": 107, "C15": 45, "C22": 421, "C23": 174, "C25": -9, "C33": 305, "C35": 2, "C44": 97, "C46": -11, "C55": 101, "C66": 141}, "band_gap_eV": {"HSE06": 5.72, "DD-r²SCAN": 6.59, "r²SCAN": 4.59}, "gap_under_pressure_meV_per_GPa": {"HSE06": 0.4, "DD-r²SCAN": 7.8, "r²SCAN": 5.4}, "dipole_to_add_per_unit_charge_for_the_conduction_band_in_HSE06_eV": [0.9, 1.7, -2.1, 0.0, -2.7, 0.0]}, "states": [{"charge": -4, "net_spin_μB": 0, "structure_in_HSE06": {"point_group_within_0.1_Å": "-1", "in_words": "One Ba has 7 O at 2.38 to 2.73 Å and 1 Ba at 3.05 Å, and lies 0.28 Å from a site of Hf, which in the perfect crystal has 7 neighbours at a mean 2.15 Å. A second has the same distances. One O lies between the sites, with 1 Hf at 1.97 Å, 1 Ba at 2.49 Å, 2 Hf at 2.52 to 2.61 Å and 1 Ba at 2.70 Å. A site of O, which in the perfect crystal has 3 neighbours at a mean 2.08 Å, is empty, with 1 Ba at 1.79 Å, 1 Ba at 2.17 Å and 1 Hf at 2.17 Å from its middle. A second has the same distances. In all, the count of empty sites is 2, and that of guests and atoms off their own sites 4. The host's other largest moves are O by 0.39 Å, O by 0.39 Å, O by 0.33 Å and O by 0.33 Å.", "nearest_atoms_Å": ["Ba 1.04 0.02 1.12", "Ba -1.03 -0.01 -1.12", "O 1.38 0.48 -1.52", "O -1.37 -0.47 1.53", "Hf -1.82 -2.39 1.61", "Hf 1.82 2.39 -1.61", "O -2.04 1.43 -2.71", "O 2.05 -1.43 2.72", "O -0.05 -2.09 -1.76", "O 0.06 2.09 1.76", "Hf 3.77 -0.17 -1.10", "O 3.05 1.50 0.02", "O -3.04 -1.50 -0.01", "O 2.53 -1.58 -0.16", "O -2.52 1.58 0.17", "Hf 2.08 0.23 -4.03", "O 2.44 1.33 2.84", "O -2.43 -1.33 -2.84", "O -1.04 -1.93 3.62", "O 1.05 1.93 -3.61"]}, "Bader_charges_and_volumes_in_HSE06": "Ba +1.52 e and 19.6 Å³; Ba +1.52 e and 19.6 Å³; O -1.37 e and 12.0 Å³; the perfect host's Hf +2.77 e and 9.8 Å³; the perfect host's O -1.39 e and 12.5 Å³", "elastic_dipole_eV": {"HSE06": [44.8, 49.9, 11.1, -0.2, 3.3, -1.9], "DD-r²SCAN": [48.0, 50.1, 14.2, -0.2, 3.3, -2.1], "r²SCAN": [46.5, 48.8, 13.9, -0.1, 3.7, -1.9]}, "relaxation_volume_Å3": {"HSE06": 22.2, "DD-r²SCAN": 23.3, "r²SCAN": 23.8}, "relaxation_volume_with_the_Fermi_level_at_the_conduction_band_Å3": {"HSE06": 21.9, "DD-r²SCAN": 18.3, "r²SCAN": 20.3}, "slopes_of_the_formation_energy": {"meV_per_%_of_biaxial_strain": {"(0 0 1)": {"HSE06": -833, "DD-r²SCAN": -836, "r²SCAN": -809}}, "meV_per_%_of_strain_under_uniaxial_stress": {"[1 0 0]": {"HSE06": -226, "DD-r²SCAN": -250, "r²SCAN": -241}}}}], "agreement_of_the_methods": "Each of the defect's volumes and slopes has 3 methods. Of the 4 that aren't close to zero, they agree on every sign, and their range is a median 8% of the largest size.", "series_in_HSE06": {"hydrostatic_pressure": {"volume_change_%": [-1.5, 0.0, 1.5], "pressure_GPa": [3.05, 0.0, -3.16], "band_gap_eV": [5.732, 5.718, 5.723], "charge_-4": {"change_in_formation_energy_meV": [436, 0, -415], "mean_distance_from_Ba_to_its_5_nearest_O_Å": [2.459, 2.473, 2.486]}}, "biaxial_strain_on_(0 0 1)": {"strain_%": [-2.0, -1.0, 0.0, 1.0, 2.0], "stress_GPa": [-8.91, -4.41, 0.0, 4.24, 8.28], "volume_change_per_unit_strain": 1.08, "band_gap_eV": [5.882, 5.782, 5.718, 5.67, 5.63], "rise_of_the_valence_top_beyond_its_mean_slope_meV": [-37, -8, 0, -7, -28], "charge_-4": {"change_in_formation_energy_meV": [1824, 876, 0, -835, -1642], "mean_distance_from_Ba_to_its_5_nearest_O_Å": [2.449, 2.46, 2.473, 2.486, 2.5]}}, "uniaxial_stress_along_[1 0 0]": {"strain_%": [-1.0, 0.0, 1.0], "stress_GPa": [-2.48, 0.0, 2.59], "volume_change_per_unit_strain": 0.49, "band_gap_eV": [5.737, 5.718, 5.7], "charge_-4": {"change_in_formation_energy_meV": [217, 0, -232], "mean_distance_from_Ba_to_its_5_nearest_O_Å": [2.468, 2.473, 2.478]}}}, "run_times": ["HSE06 relaxation and search for lower states of the perfect supercell, in the DFT code (144 atoms): 42 s on one H200.", "HSE06 relaxation and search for lower states, in the DFT code (144 atoms): 43 s on one H100.", "HSE06 relaxations and searches for lower states under strain of the perfect supercell, in the DFT code, 2 runs (144 atoms): 76 to 92 s each on one H200.", "HSE06 relaxations and searches for lower states under strain of the perfect supercell, in the DFT code (144 atoms): 138 s on one H100.", "HSE06 relaxations and searches for lower states under strain, in the DFT code (144 atoms): 272 s on one H100.", "DD-r²SCAN relaxation and search for lower states of the perfect supercell, in the DFT code (144 atoms): 56 s on one H200.", "DD-r²SCAN relaxation and search for lower states, in the DFT code (144 atoms): 56 s on one H100.", "r²SCAN relaxation and search for lower states of the perfect supercell, in the DFT code (144 atoms): 178 s on 16 vCPUs (AMD EPYC).", "r²SCAN relaxation and search for lower states, in the DFT code (144 atoms): 397 s on 16 vCPUs (Intel Xeon Platinum 8488C)."]}